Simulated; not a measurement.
{"property": "binding of a point defect to a dislocation", "host": "Mo", "host_structure": "bcc", "dislocation": "1/2⟨111⟩ edge dislocation", "burgers_vector": "1/2⟨111⟩, 2.71 Å long", "line": "⟨112⟩", "glide_plane": "{110}", "defect": "interstitial Cl", "series": ["Interstitials at the 1/2⟨111⟩ edge dislocation in Mo, by defect", "Interstitial Cl at the dislocations of Mo, by dislocation", "Interstitial Cl at the 1/2⟨111⟩ edge dislocation in bcc elements, by host"], "definition": "The defect's energy in the perfect crystal less that at its best place found at the core, each over the same cell without it, so that a positive value means attraction. The defect is defined by the atoms added and removed, and may take any shape.", "cell": "A periodic cell of 609 atoms, 7.7 Å long along the line, has two straight dislocations of opposite sign. Each lies 24 Å from the nearest other, and the cell was strained to cancel its mean normal stresses across the line, which leaves shear stresses of up to 0.1 GPa. One dislocation takes the defect.", "method": "Plane-wave PAW DFT in our DFT code, at 0 K, with no vibrations or spin–orbit coupling. Every run has a cutoff of 330 eV (the middle of its fade, and below the program's default for many elements) and Gaussian smearing of 0.25 eV. PBEsol relaxed the structures, at its own lattice. The values in r²SCAN and RPBE are single points on those, scaled to each one's own volume. Each supercell's energy follows our DFT code's search for lower electronic states, magnetic ones included. The reference is a perfect supercell of 216 atoms with the same length along the line. Forces are under 0.02 eV/Å, with the atoms over 11 Å across the line from the defect held, on a 1×1×2 k-mesh that is shifted by a quarter step. Half-shifted meshes of 2×2×8 and 3×3×8 in the two cells, run from the same moments with no new search, change PBEsol's binding by +0.13 eV, which is added to each method's value. They also decide between places within 0.08 eV.", "search": "At the core the learned potential PET-MAD made 88 relaxations, from unlike hollows and other places and from random leaps. DFT relaxed 2 structures: the lowest of those. The perfect crystal was searched likewise, with 2 in DFT.", "known_errors": "This kind of calculation narrowly missed its check against measurements. r²SCAN gave 9 of 13 bindings within a factor of 1.5 (median error 18%), while H in Al, N in Fe, O in Ta and Ag in Al were 36 to 70% too weak. Differences between like cases had 13 of 16 signs right, but a median error of 53%, where 50% was allowed. That covers only the hosts Al, Fe, Ni, Cu, Ag, Ta and W. In a test with embedded-atom potentials, this cell bound a vacancy 6% more strongly in W and 2% more strongly in Fe than a cell over twice as wide. In 5 DFT repeats, a line at least half as long again changed the binding by 0.015 eV (3%) on average. In 11 random cases, a search twice as wide and from another seed changed none by over 0.03 eV (3%). On nine bindings in Al, Cu, Mo and W, eight of them in smaller cells, r²SCAN in VASP differed by 0.012 eV (2%) on average, and by at most 0.035 eV (9%). On 27 in Al, Nb and Ta it differed by 0.029 eV (4%) on average, and most for Fe, whose moments differed too: by 0.12 eV (14%) in Ta, and by 0.23 eV in Nb, where our DFT code found no binding. In 58 tests of r²SCAN, PBEsol and RPBE on small cells, these settings gave forces within 0.5% of those at 600 eV with the default cores.", "binding_energy_eV": {"PBEsol": 4.79, "r²SCAN": 4.93, "RPBE": 4.58}, "agreement": "All find attraction. They span 0.35 eV, or 7% of their mean size.", "by_place": {"about": "PBEsol's binding at each unlike place that it relaxed, on the relaxations' mesh, plus the finer meshes' change of the best place's binding. So the other rows can be 0.1 eV off.", "columns": ["x from the core's middle (Å)", "y", "the clean site's volume (% over the crystal's)", "nearest atoms", "binding (eV)"], "rows": [[0.0, 1.5, 6.9, "6 Mo at 2.28–2.65 Å", 4.79], [-1.0, 2.0, 8.1, "5 Mo at 2.28–2.61 Å", 4.66]]}, "structures_in_PBEsol": {"about": "Of the main states. Atoms are given in Å from the guest, with z along the line, and at the core y normal to {110}. The crystal's nearest neighbours are 2.71 Å apart. An interstitial's clean site is the six nearest atoms of the clean cell. A Löwdin charge depends on its basis, and suits only a comparison of the two places.", "clean_core": {"atoms_unlike_the_crystal's_by_common_neighbour_analysis_in_7.67_ang_of_line": {"other": 12}}, "at_the_core": {"ang_from_the_core's_middle": 1.5, "side": "away from the extra half-plane (stretched)", "clean_site's_Voronoi_volume_percent_over_the_crystal's": 6.9, "nearest_atoms": "6 Mo at 2.28–2.65 Å", "host_atoms_that_moved_over_0.3_bonds": 0, "Lowdin_charge_e": 0.29, "moment_added_to_the_cell_muB": 0.0, "atoms": ["Cl 0.00 0.00 0.00", "Mo 2.02 0.20 -1.04", "Mo -1.35 0.18 1.88", "Mo -2.12 0.24 -0.96", "Mo -0.97 -2.18 0.36", "Mo 0.39 2.38 0.38", "Mo 1.54 -2.13 0.35", "Mo 0.69 -2.13 -2.21", "Mo 2.72 0.29 1.68", "Mo -0.63 2.35 -2.22", "Mo -1.78 -2.08 -2.25", "Mo 0.50 0.28 -3.54", "Mo -0.12 -2.13 2.91", "Mo -2.69 2.46 0.37", "Mo 1.35 2.36 2.89", "Mo -3.46 -1.94 0.36"]}, "in_the_perfect_crystal": {"nearest_atoms": "4 Mo at 2.16–2.19 Å", "host_atoms_that_moved_over_0.3_bonds": 0, "Lowdin_charge_e": 0.5, "moment_added_to_the_cell_muB": 0.0, "atoms": ["Cl 0.00 0.00 0.00", "Mo -1.65 -1.39 0.05", "Mo -0.52 1.45 -1.52", "Mo 1.72 -1.32 0.14", "Mo 0.66 1.36 1.58", "Mo 0.48 -1.10 -2.48", "Mo -2.23 1.14 1.28", "Mo 2.34 1.15 -1.16", "Mo -0.37 -1.11 2.63", "Mo -2.24 -1.07 -2.55", "Mo -3.17 1.12 -1.24", "Mo -0.39 -3.36 -1.21", "Mo 0.49 -3.35 1.36", "Mo -1.31 3.42 0.07", "Mo 1.42 3.41 0.05", "Mo 3.28 1.13 1.37", "Mo 2.35 -1.09 2.70"]}}, "run_times": ["PBEsol relaxation of the host alone in the dipole's cell, with a search for lower electronic states, in our DFT code (609 atoms): 185 s on one H200.", "a search of a defect's sites and shapes, with the learned potential PET-MAD, 2 runs (216 to 609 atoms): 338 to 552 s each on 16 vCPUs (AMD EPYC).", "PBEsol relaxation of the defect in the dipole's cell, with a search for lower electronic states, in our DFT code, 2 runs (610 atoms): 167 to 171 s each on one H100.", "PBEsol single point of the host alone in the dipole's cell, on a finer mesh, in our DFT code (609 atoms): 98 s on one H100.", "PBEsol single point of the defect in the dipole's cell, on a finer mesh, in our DFT code (610 atoms): 85 s on one H200.", "r²SCAN single point of the defect in the dipole's cell, with a search for lower electronic states, in our DFT code (610 atoms): 351 s on one H100.", "r²SCAN single point of the host alone in the dipole's cell, with a search for lower electronic states, in our DFT code (609 atoms): 339 s on one H100.", "RPBE single point of the defect in the dipole's cell, with a search for lower electronic states, in our DFT code (610 atoms): 145 s on one H100.", "RPBE single point of the host alone in the dipole's cell, with a search for lower electronic states, in our DFT code (609 atoms): 151 s on one H200.", "PBEsol relaxation of the host alone in the perfect supercell, with a search for lower electronic states, in our DFT code (216 atoms): 730 s on 16 vCPUs (AMD EPYC).", "PBEsol relaxation of the defect in the perfect supercell, with a search for lower electronic states, in our DFT code, 2 runs (217 atoms): 1,275 to 1,351 s each on 16 vCPUs (AMD EPYC).", "PBEsol single point of the host alone in the perfect supercell, on a finer mesh, in our DFT code (216 atoms): 25 s on one H200.", "PBEsol single point of the defect in the perfect supercell, on a finer mesh, in our DFT code (217 atoms): 28 s on one H100.", "r²SCAN single point of the defect in the perfect supercell, with a search for lower electronic states, in our DFT code (217 atoms): 2,128 s on 16 vCPUs (AMD EPYC).", "r²SCAN single point of the host alone in the perfect supercell, with a search for lower electronic states, in our DFT code (216 atoms): 1,361 s on 16 vCPUs (AMD EPYC).", "RPBE single point of the defect in the perfect supercell, with a search for lower electronic states, in our DFT code (217 atoms): 1,204 s on 16 vCPUs (AMD EPYC).", "RPBE single point of the host alone in the perfect supercell, with a search for lower electronic states, in our DFT code (216 atoms): 723 s on 16 vCPUs (AMD EPYC)."]}